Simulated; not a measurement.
{"formula": "Y3Pt2Sn3", "space_group": "Cmcm", "property": "Bader charges", "method": {"name": "r²SCAN, with Bader's analysis of the density", "program": "our DFT code", "known_error": "In our tests on over 100 crystals, our DFT code's and VASP's mean charges of an element differed by 0.01 e in the median, and by about 0.3 e at most, in perchlorates, where our DFT code's match a calculation with all the electrons."}, "notes": ["Sites are numbered by element in the order of the structure's list, and are given only where an element's atoms differ by 0.05 e or more.", "A Bader charge is not an oxidation state: in a salt it's usually smaller, and in an alloy it also counts how the atoms share the space.", "Our own script averages the atoms' charges, and gives any maximum of the density on a bond between two like atoms of a non-metal or metalloid to those atoms.", "Electrons between the atoms, as in an electride, count as an atom's unless the density has a maximum there.", "The values leave out spin–orbit coupling."], "structure": {"cell": {"a": 4.546, "b": 10.857, "c": 15.161}, "sites": [["Y", "4c", 0, 0.1454, 0.25], ["Y", "8f", 0, 0.4188, 0.1112], ["Pt", "8f", 0, 0.302, 0.609], ["Sn", "4c", 0, 0.853, 0.25], ["Sn", "8f", 0, 0.1283, 0.0331]], "relaxed_in": "r²SCAN", "starting_structure": "a guess, made by putting other elements into a known structure and scaling its cell"}, "values": {"mean_charges_e": {"Y": 1.69, "Pt": -1.78, "Sn": -0.51}, "charges_of_unlike_sites_e": {"Y1": 1.73, "Y2": 1.67, "Sn1": -1.15, "Sn2": -0.19}, "mean_basin_volumes_Å3": {"Y": 16.6, "Pt": 28.4, "Sn": 26.8}}, "ground_state": {"method": "r²SCAN", "program": "our DFT code", "energy_above_hull_meV_per_atom": 20, "magnetic_order": "none"}, "run_times": {"this_property": ["Our DFT code, r²SCAN single point with Bader charges (16 atoms, 288 k-points): 16 s on 16 vCPUs (AMD EPYC)."]}}